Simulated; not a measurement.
{"series": "Adsorption of chlorinating gases on Si(100)-(2×1), with one Cl on each dimer atom, beyond DFT", "what_changes": "the gas", "about": "These values are gathered from the members' own records, and the series may have further members that aren't given here. A pair of members is compared in the methods that have both. The methods disagree on it if two put it in opposite orders, each by more than any stated margin, and it's otherwise too close to tell if one is within that margin. Signs are counted likewise. A percentage is null where the mean size is within the margin. Agreement between methods doesn't show that they're right.", "quantities": [{"quantity": "adsorption energy, in eV", "methods_and_checks": ["Plane-wave PAW DFT, with one adsorbate in a periodic slab's cell. A learned potential proposed the poses, r²SCAN+rVV10 relaxed the best, and the other functionals took its lowest structure, which they relaxed again on metals and left as it was elsewhere, so another form may be lower in them. Each value is for the lowest structure found in which the adsorbate stays whole, counted from the clean slab and the free adsorbate, and is negative for binding. A member that reacted in every start, or in effect in its lowest structure, is missing. Reactions weren't searched for and no barrier was calculated, so a member with no remark on a lower product may be only metastable too. Members can also differ in their cell, as each one's coverage shows, and unlike surfaces in their slab's thickness and in how fully they're ended. The methods beyond DFT are single points on r²SCAN+rVV10's structures. The RPA takes the whole slab and PBEsol's orbitals, and rSE adds renormalised single excitations. A CCSD(T)-corrected value is RPA+rSE's on the slab, or failing that r²SCAN+rVV10's, plus CCSD(T)'s difference from it on a capped cluster."], "members": [{"member": "HCl", "note": "0.8 per nm²; no bond to the surface; in r²SCAN+rVV10 its class is unchecked against measurements; in CCSD(T) its class is unchecked against measurements", "CCSD(T)-corrected": -0.16, "RPA+rSE": -0.16, "RPA": -0.11, "r²SCAN+rVV10": -0.16, "rev-vdW-DF2": -0.13, "RPBE-D3": -0.14, "HSE06-D3": -0.16, "ωB97M-V": -0.16}, {"member": "BCl3", "note": "0.8 per nm²; no bond to the surface; in r²SCAN+rVV10 its class is unchecked against measurements; in CCSD(T) its class is unchecked against measurements", "CCSD(T)-corrected": -0.25, "RPA+rSE": -0.24, "RPA": -0.2, "r²SCAN+rVV10": -0.25, "rev-vdW-DF2": -0.23, "RPBE-D3": -0.22, "HSE06-D3": -0.3, "ωB97M-V": -0.29}], "agreement": {"margin": 0.05, "all methods": {"on_each_member's_sign": {"agree": 2, "disagree": 0}, "on_each_pair's_order": {"agree": 1, "disagree": 0}}, "RPA+rSE against CCSD(T)-corrected": {"on_each_member's_sign": {"agree": 2, "disagree": 0}, "on_each_pair's_order": {"agree": 1, "disagree": 0}, "mean_difference": 0.005, "mean_absolute_difference_as_percent_of_the_mean_size": 2.4, "mean_absolute_difference_in_changes_between_members_as_percent_of_their_mean_size": 11.1}, "RPA against CCSD(T)-corrected": {"on_each_member's_sign": {"agree": 2, "disagree": 0}, "on_each_pair's_order": {"agree": 1, "disagree": 0}, "mean_difference": 0.05, "mean_absolute_difference_as_percent_of_the_mean_size": 24.4, "mean_absolute_difference_in_changes_between_members_as_percent_of_their_mean_size": 0.0}, "r²SCAN+rVV10 against CCSD(T)-corrected": {"on_each_member's_sign": {"agree": 2, "disagree": 0}, "on_each_pair's_order": {"agree": 1, "disagree": 0}, "mean_difference": 0.0, "mean_absolute_difference_as_percent_of_the_mean_size": 0.0, "mean_absolute_difference_in_changes_between_members_as_percent_of_their_mean_size": 0.0}, "rev-vdW-DF2 against CCSD(T)-corrected": {"on_each_member's_sign": {"agree": 2, "disagree": 0}, "on_each_pair's_order": {"agree": 1, "disagree": 0}, "mean_difference": 0.025, "mean_absolute_difference_as_percent_of_the_mean_size": 12.2, "mean_absolute_difference_in_changes_between_members_as_percent_of_their_mean_size": 11.1}, "RPBE-D3 against CCSD(T)-corrected": {"on_each_member's_sign": {"agree": 2, "disagree": 0}, "on_each_pair's_order": {"agree": 1, "disagree": 0}, "mean_difference": 0.025, "mean_absolute_difference_as_percent_of_the_mean_size": 12.2, "mean_absolute_difference_in_changes_between_members_as_percent_of_their_mean_size": 11.1}, "HSE06-D3 against CCSD(T)-corrected": {"on_each_member's_sign": {"agree": 2, "disagree": 0}, "on_each_pair's_order": {"agree": 1, "disagree": 0}, "mean_difference": -0.025, "mean_absolute_difference_as_percent_of_the_mean_size": 12.2, "mean_absolute_difference_in_changes_between_members_as_percent_of_their_mean_size": 55.6}, "ωB97M-V against CCSD(T)-corrected": {"on_each_member's_sign": {"agree": 2, "disagree": 0}, "on_each_pair's_order": {"agree": 1, "disagree": 0}, "mean_difference": -0.02, "mean_absolute_difference_as_percent_of_the_mean_size": 9.8, "mean_absolute_difference_in_changes_between_members_as_percent_of_their_mean_size": 44.4}}}]}